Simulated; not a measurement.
{"formula": "Ca4GaSb", "space_group": "Pnma", "property": "orbital make-up of the electronic states", "method": {"name": "r²SCAN, with Löwdin's projections of the states", "program": "our DFT code", "known_error": "In our tests on 61 crystals, our DFT code and VASP agreed within 0.05 eV on a centre and 1 point on a share nine times in ten, but another choice of orbitals often changes a share by 10 to 60% of itself, and typically moves a centre by 0.1 eV, or by 0.3 for an early metal's d and 0.7 for a metal's p."}, "notes": ["Our DFT code projects the states on free atoms' orbitals, made orthogonal by Löwdin's method, and our own script averages over energy, so counts and shares are approximate.", "A shell's centre is the mean energy of the middle 80% of its filled states, over all its element's atoms, and its marks are the means around their 10% and 90% points. Its count includes its share of the bonds, so a formally empty shell has one too.", "Energies are from the valence-band top, and states are counted down to −17 eV. A shell may have gaps between its marks, so its centre is a mean and needn't be a level. Weight in a distant band can pull a mark far out, and the centre too.", "The shares of the highest filled and the lowest empty state are means over any states that are degenerate with them. Those within 0.3 eV can differ, since a flatter band nearby can outweigh that state.", "The rest of the states lies in shells that aren't named, such as most elements' outer s, or in no orbital, as between the atoms. Most metals' empty p shells aren't projected on, so their neighbours' counts and shares take in part of that weight.", "The empty d shell of Ca is projected on for the shares, and not for the counts.", "The d shell of Ca is wide enough to take in part of the neighbours' states, so its weight in the filled states can be too high.", "These states are calculated without spin–orbit coupling, which would split Sb 5p."], "caution": "The crystal's structure or ground state is in some doubt; see the notes after the results.", "structure": {"cell": {"a": 8.102, "b": 4.862, "c": 18.623}, "sites": [["Ca", "4c", 0.0118, 0.25, 0.0647], ["Ca", "4c", 0.035, 0.25, 0.7796], ["Ca", "4c", 0.1324, 0.25, 0.354], ["Ca", "4c", 0.1433, 0.25, 0.5576], ["Ga", "4c", 0.2416, 0.25, 0.9341], ["Sb", "4c", 0.2603, 0.25, 0.192]], "relaxed_in": "r²SCAN", "starting_structure": "a guess, made by putting other elements into another crystal's structure, and relaxing or resizing it with learned potentials"}, "values": {"filled_shells": {"Ga 4s": {"electrons_per_atom": 1.6, "centre_eV": -5.76, "lower_mark_eV": -6.2, "upper_mark_eV": -4.0}, "Ga 4p": {"electrons_per_atom": 4.0, "centre_eV": -0.99, "lower_mark_eV": -2.2, "upper_mark_eV": -0.4}, "Sb 5s": {"electrons_per_atom": 1.8, "centre_eV": -9.43, "lower_mark_eV": -9.7, "upper_mark_eV": -8.1}, "Sb 5p": {"electrons_per_atom": 5.0, "centre_eV": -2.58, "lower_mark_eV": -3.5, "upper_mark_eV": -1.3}}, "shares_within_0.3_eV_of_the_valence_band_top_percent": {"Ga 4p": 53, "Ca 3d": 41, "Sb 5p": 1, "the rest": 5}, "shares_within_0.3_eV_of_the_conduction_band_bottom_percent": {"Ca 3d": 67, "Ga 4p": 5, "Sb 5p": 2, "Ga 4s": 1, "the rest": 26}, "shares_of_the_highest_filled_state_percent": {"Ga 4p": 56, "Ca 3d": 41, "the rest": 3}, "shares_of_the_lowest_empty_state_percent": {"Ca 3d": 77, "Ga 4p": 2, "the rest": 20}}, "ground_state": {"method": "r²SCAN", "program": "our DFT code", "energy_above_hull_meV_per_atom": 0, "magnetic_order": "none"}, "notes_on_the_results": {"notes": ["The remaining notes are on the crystal's structure and ground state.", "The ground state's band edges weren't searched for again with spin–orbit coupling, so its gap with that may be too wide.", "In r²SCAN, a gap as narrow as this crystal's is often half the real one, or less."]}, "run_times": {"this_property": ["Our DFT code, r²SCAN single point with density of states, 2 runs (24 atoms, 72 k-points, 252-point k-mesh for the density of states): 55 s to 1.7 min each on 16 vCPUs.", "Of these, the runs added for the analysis of the shells (methods run: r²SCAN) used 27 vCPU-minutes.", "Of these, the runs added for the analysis of the band edges (methods run: r²SCAN) used 15 vCPU-minutes.", "A calculation may also rest on runs that weren't added for it."]}}